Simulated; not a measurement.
{"formula": "SrZr3O4F6", "space_group": "Fm-3m", "property": "phonon spectrum", "method": {"name": "harmonic phonons by finite displacements in r²SCAN", "program": "The DFT code for the forces and phonopy 4.13 for the interpolation, with our own scripts for the force constants and sums", "known_error": "In our tests of r²SCAN on insulators without moments, the highest optical frequency at Γ, without any longitudinal shift, was typically 1.3% from the measured one (91 crystals) and the entropy at 298 K 1.2% (62), with nine in ten within about 6 and 4%, but one soft polar mode was 30% too low."}, "notes": ["The force constants are from frozen waves at 3 distinct wavevectors, on a superlattice that is at least 15 Å across.", "The LO–TO splitting is from Born charges and ε∞ found by perturbation theory with r²SCAN.", "The sums over the modes are given whether or not the crystal survives to each temperature, and leave out anharmonicity and thermal expansion.", "An instability between the calculated wavevectors could be missed, as could a weak one to a uniform strain.", "The Debye temperature is that of a Debye spectrum with the same mean frequency, and can lie far from the usual one, which rests on the sound waves.", "The dispersion's lines are in the reciprocal axes of the conventional cell, and run from Γ up to the wave that doubles the primitive cell. A point with * is interpolated, which is least sure for the lowest branches, and can make a real mode imaginary. At ζ = 0 the longitudinal modes have their shift for that direction.", "The remaining notes are on the crystal's structure and ground state.", "The gap in r²SCAN is typically 20 to 30% too narrow, by our tests."], "structure": {"cell": {"a": 10.927}, "sites": [["Sr", "8c", 0.25, 0.25, 0.25], ["Zr", "24e", 0.278, 0, 0], ["O", "32f", 0.3839, 0.3839, 0.3839], ["F", "48h", 0, 0.1646, 0.1646]], "relaxed_in": "r²SCAN", "starting_structure": "a guess, made by putting other elements into another crystal's structure, and relaxing or resizing it with learned potentials"}, "values": {"has_imaginary_modes": false, "highest_frequency_cm-1": 690, "optical_frequencies_at_gamma_cm-1": [86, 86, 86, 100, 100, 100, 118, 118, 118, 148, 148, 148, 169, 169, 176, 176, 191, 191, 191, 204, 204, 204, 221, 221, 221, 226, 226, 226, 232, 232, 253, 253, 253, 299, 299, 299, 307, 318, 322, 336, 336, 336, 345, 345, 345, 356, 356, 356, 375, 380, 380, 380, 386, 386, 386, 409, 409, 422, 422, 428, 428, 428, 430, 449, 449, 449, 497, 497, 497, 545, 545, 545, 570, 573, 573, 573, 624, 624, 624, 674, 674], "frequencies_at_zone_boundary_cm-1": {"L": [63, 63, 83, 83, 106, 107, 107, 111, 118, 118, 136, 140, 160, 160, 173, 183, 183, 186, 186, 190, 193, 193, 201, 204, 208, 208, 214, 214, 216, 216, 232, 234, 254, 254, 259, 259, 290, 290, 298, 308, 317, 318, 328, 328, 328, 328, 342, 356, 357, 359, 360, 360, 374, 381, 381, 395, 395, 396, 396, 398, 413, 413, 415, 425, 425, 441, 441, 476, 492, 492, 532, 535, 543, 543, 551, 573, 574, 574, 590, 635, 635, 664, 679, 679], "X": [77, 77, 84, 84, 98, 100, 111, 128, 128, 141, 141, 149, 157, 157, 174, 176, 181, 185, 187, 187, 191, 191, 198, 204, 204, 204, 213, 214, 226, 245, 246, 246, 256, 259, 260, 260, 269, 294, 295, 295, 317, 318, 331, 331, 336, 339, 339, 340, 344, 352, 360, 360, 366, 370, 370, 377, 397, 397, 400, 401, 403, 414, 414, 428, 434, 438, 438, 491, 491, 496, 519, 540, 543, 543, 549, 574, 574, 574, 590, 639, 639, 666, 674, 690]}, "dispersion_cm-1": {"(ζ, 0, 0)": {"ζ = 0": [0, 0, 0, 86, 86, 86, 100, 100, 115, 118, 118, 118, 148, 148, 148, 169, 169, 176, 176, 191, 191, 191, 204, 204, 221, 221, 221, 226, 226, 226, 232, 232, 243, 253, 253, 253, 299, 299, 300, 307, 318, 322, 336, 336, 340, 345, 345, 345, 356, 356, 356, 375, 380, 380, 380, 386, 386, 409, 409, 422, 422, 428, 428, 428, 430, 449, 449, 449, 496, 497, 497, 545, 545, 545, 570, 573, 573, 573, 579, 624, 624, 665, 674, 674], "ζ = 1/2*": [52, 52, 85, 85, 93, 94, 108, 110, 110, 126, 135, 135, 148, 152, 152, 175, 176, 181, 190, 190, 199, 200, 204, 204, 206, 214, 214, 222, 222, 222, 222, 240, 249, 249, 259, 259, 298, 299, 299, 309, 309, 319, 330, 330, 334, 334, 344, 344, 357, 357, 359, 365, 379, 381, 381, 385, 390, 390, 404, 412, 414, 420, 422, 422, 431, 441, 441, 481, 494, 494, 505, 544, 544, 547, 556, 573, 574, 574, 587, 631, 631, 665, 674, 683], "ζ = 1": [77, 77, 84, 84, 98, 100, 111, 128, 128, 141, 141, 149, 157, 157, 174, 176, 181, 185, 187, 187, 191, 191, 198, 204, 204, 204, 213, 214, 226, 245, 246, 246, 256, 259, 260, 260, 269, 294, 295, 295, 317, 318, 331, 331, 336, 339, 339, 340, 344, 352, 360, 360, 366, 370, 370, 377, 397, 397, 400, 401, 403, 414, 414, 428, 434, 438, 438, 491, 491, 496, 519, 540, 543, 543, 549, 574, 574, 574, 590, 639, 639, 666, 674, 690]}, "(ζ, ζ, 0)": {"ζ = 0": [0, 0, 0, 86, 86, 86, 100, 100, 115, 118, 118, 118, 148, 148, 148, 169, 169, 176, 176, 191, 191, 191, 204, 204, 221, 221, 221, 226, 226, 226, 232, 232, 243, 253, 253, 253, 299, 299, 300, 307, 318, 322, 336, 336, 340, 345, 345, 345, 356, 356, 356, 375, 380, 380, 380, 386, 386, 409, 409, 422, 422, 428, 428, 428, 430, 449, 449, 449, 496, 497, 497, 545, 545, 545, 570, 573, 573, 573, 579, 624, 624, 665, 674, 674], "ζ = 1/2*": [63, 72, 84, 90, 93, 107, 108, 117, 125, 128, 130, 146, 148, 155, 157, 178, 182, 184, 185, 190, 191, 200, 205, 207, 208, 210, 213, 219, 220, 221, 232, 237, 238, 245, 266, 279, 284, 293, 302, 306, 310, 317, 327, 330, 331, 335, 342, 343, 352, 359, 359, 367, 370, 380, 381, 387, 388, 396, 401, 404, 412, 414, 419, 427, 429, 438, 446, 463, 493, 508, 516, 541, 543, 547, 549, 573, 573, 574, 589, 635, 641, 658, 679, 682], "ζ = 1": [77, 77, 84, 84, 98, 100, 111, 128, 128, 141, 141, 149, 157, 157, 174, 176, 181, 185, 187, 187, 191, 191, 198, 204, 204, 204, 213, 214, 226, 245, 246, 246, 256, 259, 260, 260, 269, 294, 295, 295, 317, 318, 331, 331, 336, 339, 339, 340, 344, 352, 360, 360, 366, 370, 370, 377, 397, 397, 400, 401, 403, 414, 414, 428, 434, 438, 438, 491, 491, 496, 519, 540, 543, 543, 549, 574, 574, 574, 590, 639, 639, 666, 674, 690]}, "(ζ, ζ, ζ)": {"ζ = 0": [0, 0, 0, 86, 86, 86, 100, 100, 115, 118, 118, 118, 148, 148, 148, 169, 169, 176, 176, 191, 191, 191, 204, 204, 221, 221, 221, 226, 226, 226, 232, 232, 243, 253, 253, 253, 299, 299, 300, 307, 318, 322, 336, 336, 340, 345, 345, 345, 356, 356, 356, 375, 380, 380, 380, 386, 386, 409, 409, 422, 422, 428, 428, 428, 430, 449, 449, 449, 496, 497, 497, 545, 545, 545, 570, 573, 573, 573, 579, 624, 624, 665, 674, 674], "ζ = 1/4*": [43, 43, 83, 85, 85, 100, 103, 103, 121, 121, 124, 126, 146, 153, 153, 177, 177, 182, 182, 194, 194, 194, 209, 209, 210, 210, 215, 216, 221, 221, 235, 235, 238, 247, 261, 261, 298, 298, 300, 310, 314, 319, 330, 330, 337, 337, 339, 351, 356, 358, 358, 367, 380, 380, 387, 387, 388, 397, 410, 410, 414, 414, 423, 428, 428, 443, 443, 472, 495, 495, 507, 544, 544, 546, 559, 573, 574, 574, 586, 629, 629, 664, 676, 676], "ζ = 1/2": [63, 63, 83, 83, 106, 107, 107, 111, 118, 118, 136, 140, 160, 160, 173, 183, 183, 186, 186, 190, 193, 193, 201, 204, 208, 208, 214, 214, 216, 216, 232, 234, 254, 254, 259, 259, 290, 290, 298, 308, 317, 318, 328, 328, 328, 328, 342, 356, 357, 359, 360, 360, 374, 381, 381, 395, 395, 396, 396, 398, 413, 413, 415, 425, 425, 441, 441, 476, 492, 492, 532, 535, 543, 543, 551, 573, 574, 574, 590, 635, 635, 664, 679, 679]}}, "density_of_states": {"bin_width_cm-1": 40, "percent_of_modes": [0, 2, 8, 7, 9, 11, 5, 7, 10, 9, 9, 3, 3, 5, 5, 2, 3, 1]}, "mean_frequency_cm-1": 326, "mean_frequency_by_element_cm-1": {"Sr": 110, "Zr": 245, "O": 482, "F": 297}, "debye_temperature_of_the_mean_frequency_K": 624, "widest_gap_cm-1": 34, "branch_groups": [{"branches": 79, "range_cm-1": [0, 590], "kinetic_energy_percent": {"F": 45, "O": 25, "Zr": 22}}, {"branches": 3, "range_cm-1": [624, 666], "kinetic_energy_percent": {"O": 76, "F": 17}}, {"branches": 2, "range_cm-1": [674, 690], "kinetic_energy_percent": {"O": 89}}], "zero_point_energy_meV_per_atom": 60.5, "vibrational_free_energy_meV_per_atom": {"50 K": 60, "100 K": 59, "200 K": 50, "298 K": 33, "600 K": -56, "1000 K": -231}, "vibrational_entropy_J_per_K_mol_atoms": {"50 K": 1.1, "100 K": 4.5, "200 K": 12.9, "298 K": 20.1, "600 K": 35.5, "1000 K": 47.8}, "isochoric_heat_capacity_J_per_K_mol_atoms": {"50 K": 2.6, "100 K": 8.1, "200 K": 16.1, "298 K": 19.9, "600 K": 23.5, "1000 K": 24.4}, "isochoric_specific_heat_at_298_K_J_per_g_K": 0.518, "mean_on_site_force_constant_N_per_m": {"Sr": 80, "Zr": 389, "O": 236, "F": 115}, "rms_displacement_along_one_axis_at_298_K_Å": {"Sr": 0.099, "Zr": 0.055, "O": 0.069, "F": 0.093}, "rms_displacement_along_one_axis_at_0_K_Å": {"Sr": 0.045, "Zr": 0.031, "O": 0.051, "F": 0.06}}, "ground_state": {"method": "r²SCAN", "program": "dft", "energy_above_hull_meV_per_atom": 0, "magnetic_order": "none"}, "notes_on_the_results": {"notes": ["The optical frequencies at Γ are without the shift of the longitudinal modes, which takes none above the highest.", "The zone's boundary is listed only where a wave doubles the cell. The softest mode there has 49% of its kinetic energy on Sr, 31% on Zr and 11% on F, and moves the atoms mostly across the wavevector. Sr moves furthest."]}, "run_times": {"this_property": ["r²SCAN single point (28 atoms, 4×4×4 k-mesh): 14 s on 4 vCPUs (AMD EPYC).", "r²SCAN single point, 26 runs: from 15 s (28 atoms, 4×4×4 k-mesh) to 39 s (56 atoms, 32 k-points) on 16 vCPUs (AMD EPYC), summing to 12 min.", "r²SCAN DFPT permittivity and Born charges with their ground state (28 atoms, 3×3×3 k-mesh, further k-points of its own for the field's response): 12 s on 16 vCPUs (AMD EPYC).", "phonopy, phonon spectrum and thermal properties from given force constants (28 atoms): 9 s on 4 vCPUs (Intel Xeon).", "phonopy, phonon density of states from given force constants (28 atoms): 2 s on 4 vCPUs (Intel Xeon).", "phonopy, phonon dispersion from given force constants (28 atoms): 2 s on 4 vCPUs (Intel Xeon).", "Together these used 3.2 vCPU-hours."]}}